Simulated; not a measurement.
{"property": "cleavage with guests", "host": "MoSi2", "host_structure": "C11b", "plane": "(0 0 1)", "guest": "C between sites", "coverage": "2.44 per nm², which is 1 in 4 of the plane's own cells", "series": ["The cleavage of C11b MoSi2 on (0 0 1), with guests between sites, 1 in 4 cells", "The cleavage of C11b MoSi2 on (0 0 1), with C between sites"], "definition": "The guests lie in an ordered sheet at the cut. The work of separation is the energy to part the crystal at a cut, per unit area, and so is the sum of the two new faces' energies. The rigid one moves the two sides apart with no atom relaxed, and the traction is its slope with the opening. The relaxed work's change for each guest is the guest's energy on the new face less that in the crystal, which is the segregation energy in Rice and Wang's theory of embrittlement. A negative one weakens the crystal. The number of guests is fixed, as in a fast fracture, and every cell is neutral. The relaxed work takes them from their lowest form in the crystal to their lowest on a face, and the rigid one parts the crystal as it has relaxed around them. The rigid values are those of one cut. The cut one layer further along, or one that leaves the guests on the other half, can be weaker. Other defects of the same atoms in the crystal, such as a guest on a host atom's site, with that atom pushed out, weren't searched, and may be lower. The z axis is the plane's normal, so a slab's upper face is (0 0 1).", "method": "r²SCAN in VASP 6.6.1 (a patched build), on 36 sites that are 11.7 Å thick, in a cell of 6.40 × 6.40 Å, with about 12.5 Å of vacuum once they're apart. The learned potential PET-MAD ranked the plane's cuts, of which r²SCAN's lowest was taken, and searched the clean faces for a reconstruction in this cell. It then relaxed the guest from a grid over the faces and from just under them, and from the crystal's empty spheres near the cut, in 132 relaxations. r²SCAN relaxed the lowest forms, and every value and structure here is DFT's. In the crystal the plane's lattice was held, and the cell's lean and height relaxed on the coarser mesh, so the traction at no opening isn't quite zero. The search held that lean, so it may have missed a lower form that needs a slide. Moments were tried with the guest in the crystal and on a face. In the guest's relaxations, the host's own atoms were given moments only on a face whose clean form has some. Proposed forms in which a layer peels off were left out, since in a metastable crystal they begin another phase. So were clean faces on which the search's heat or hard shakes had put an atom on another element's site, or sunk one metal below another, which takes diffusion. The slab's middle, with 12 of its atoms, was held as in the crystal. The rest was relaxed on 16 k-points, and the energy is on 49 k-points, with Methfessel–Paxton smearing of 0.2 eV and, where its faces differ, a dipole correction. A relaxation had that only if the slab has a gap and its two vacuum levels differ by over 1 eV. The closed cell has the same points in the plane, and its cut was opened by lengthening its third vector, with fewer points along that as it opens, which can move the curve's tail by up to 3% of the work. All values are from plane waves to 600 eV and the PAW datasets Mo_sv_GW, Si and C_GW_new. Stresses were corrected for the basis's Pulay stress. Moments, parallel on each face, were tried on any d elements among the atoms that lose bonds. A magnetic state is given if it's over 4 meV lower, so where moments are just setting in, a traction can be too high by a few per cent of the peak. PBEsol, RPBE and r²SCAN+rVV10 repeated the key energies, and the traction at r²SCAN's peak, as single points on its structures, strained to their own lattices, but for r²SCAN+rVV10, which is on r²SCAN's. The other functionals had the starting moments of r²SCAN's magnetic states, and tried no others. Bader's charges are from critic2. Neighbours are listed out to 3.14 Å, or to 1.22 times the nearest one's distance if that is more, and gaps are those on the k-mesh. There is no spin–orbit coupling, zero-point motion or temperature.", "known_errors": "Values of this sort haven't been checked against measurements. In a few tests, a finer k-mesh, a thicker slab or single points in a second code, our DFT code, moved a guest's change in the relaxed work by about 0.01 eV, or under 1% of its cell's work. A harder search of 9 random cases moved none by over 0.01 eV. Those forms are included, but a face, or a guest on a site, may have a lower one too. The changes in the rigid work and the traction depend far more on the guest's form, and on how it lies to the cut: with N in AlN, two equally low forms give the first as 0.0 and −1.0 eV. ", "change_in_the_relaxed_work_eV_per_guest": {"r2SCAN": -3.77, "PBEsol": -3.62, "RPBE": -3.49, "r2SCAN+rVV10": -3.77}, "agreement_on_that_change": "The methods agree on the sign. They span 0.28 eV, or 8% of their mean size.", "change_in_the_relaxed_work_percent": {"r2SCAN": -29.9, "PBEsol": -27.0, "RPBE": -30.9, "r2SCAN+rVV10": -26.9}, "change_in_the_rigid_work_eV_per_guest": {"r2SCAN": -2.64, "PBEsol": -2.62, "RPBE": -2.51, "r2SCAN+rVV10": -2.65}, "change_in_the_peak_traction_percent": {"r2SCAN": -11.2, "PBEsol": -10.9, "RPBE": -11.7, "r2SCAN+rVV10": -10.9}, "agreement_on_the_traction's_change": "The methods agree on the sign. They span 0.8 percentage points, or 7% of their mean size.", "relaxed_work_of_separation_J_per_m2": {"with_guests": {"r2SCAN": 3.45, "PBEsol": 3.85, "RPBE": 3.0, "r2SCAN+rVV10": 4.0}, "clean": {"r2SCAN": 4.93, "PBEsol": 5.27, "RPBE": 4.35, "r2SCAN+rVV10": 5.48}}, "peak_traction_GPa": {"with_guests": {"r2SCAN": 31.4, "PBEsol": 31.9, "RPBE": 28.4, "r2SCAN+rVV10": 32.4}, "clean": {"r2SCAN": 35.4, "PBEsol": 35.8, "RPBE": 32.2, "r2SCAN+rVV10": 36.3}}, "cut": {"bonds_broken_in_the_cell": "8 Mo–Si of 2.62 Å, 16 Si–Si of 2.63 Å", "outermost_atoms": "4 Si on both faces", "gap_between_its_atomic_planes_ang": 1.33}, "perfect_crystal_r2SCAN": {"space_group": "I4/mmm (139)", "conventional_cell_to_which_the_indices_refer": {"a_ang": 3.202, "c_ang": 7.817}, "atoms": [{"element": "Si", "neighbours_ang": "1 Si at 2.575, 4 Mo at 2.605, 1 Mo at 2.621, 4 Si at 2.628", "bader_charge_e": -0.05}, {"element": "Mo", "neighbours_ang": "8 Si at 2.605, 2 Si at 2.621", "bader_charge_e": 0.09}]}, "guest_in_the_crystal_r2SCAN": {"distance_from_the_cut's_middle_ang": 0.81, "neighbours_ang": "2 Si at 1.842, 1 Si at 1.864, 1 Mo at 2.017, 1 Mo at 2.282, 1 Si at 2.686, 2 Si at 3.092", "bader_charge_e": -2.49, "expansion_along_the_normal_ang": 0.19, "slide_of_the_two_halves_past_each_other_ang": 0.28, "starts_on_the_coarser_mesh": [{"start": "one of the search's", "energy_eV": 0.99, "distance_from_the_cut's_middle_ang": 0.0, "neighbours_ang": "4 Si at 1.923, 4 Mo at 2.587"}, {"start": "one of the search's", "ended": "as the one given"}, {"start": "a shake of the best", "energy_eV": 0.0}], "structure": {"cell_ang": [[6.404, 0.0, 0.0], [0.0, 6.404, 0.0], [-1.602, -1.322, 11.921]], "atoms_ang": ["Si -0.151 -0.052 0.586", "Mo 1.601 -1.419 2.036", "Si -0.040 0.133 3.372", "Si 1.602 -1.459 4.705", "Mo 3.217 -3.052 6.008", "Si 1.608 -1.460 7.282", "Si 3.202 -3.055 8.611", "Mo 4.809 -4.649 9.957", "Si 3.203 -3.042 11.212", "Si 0.015 3.232 0.739", "Mo 1.602 1.838 2.269", "Si -0.021 3.346 3.376", "Si 1.600 1.747 4.753", "Mo 3.208 0.143 5.991", "Si 1.601 1.748 7.296", "Si 3.201 0.151 8.629", "Mo 4.765 -1.472 9.884", "Si 3.202 0.234 11.247", "Si 3.354 -0.051 0.585", "Mo 4.803 -1.537 2.013", "Si 3.242 0.134 3.373", "Si 4.803 -1.467 4.706", "Mo 6.390 -3.054 6.009", "Si 4.797 -1.459 7.293", "Si 6.405 -3.042 8.618", "Mo 8.000 -4.647 9.958", "Si 6.403 -3.042 11.160", "Si 3.188 3.232 0.738", "Mo 4.803 1.648 1.995", "Si 3.225 3.349 3.374", "Si 4.804 1.744 4.702", "Mo 6.398 0.139 5.991", "Si 4.803 1.743 7.295", "Si 6.405 0.121 8.602", "Mo 8.043 -1.471 9.884", "Si 6.405 0.131 11.104", "C 1.601 0.483 0.776"]}}, "guest_on_a_face_r2SCAN": {"face": "upper", "height_over_the_host's_outermost_atom_ang": 0.25, "neighbours_ang": "2 Si at 1.768, 2 Mo at 2.245", "bader_charge_e": -2.16, "work_function_eV": {"upper_face": 4.52, "lower_face": 4.61}, "starts_on_the_coarser_mesh": [{"start": "one of the search's", "ended": "as the one given"}, {"start": "a shake of the best", "energy_eV": 0.0}], "structure": {"cell_ang": [[6.404, 0.0, 0.0], [0.0, 6.404, 0.0], [0.0, 0.0, 22.9]], "atoms_ang": ["Si 0.001 -0.003 6.357", "Mo 1.602 -1.601 7.575", "Si 0.001 0.002 8.846", "Si 1.602 -1.601 10.159", "Mo 3.203 -3.202 11.446", "Si 1.602 -1.601 12.734", "Si 3.203 -3.212 14.057", "Mo 4.823 -4.803 15.315", "Si 3.203 -3.149 16.568", "Si 0.001 3.204 6.357", "Mo 1.602 1.601 7.570", "Si 0.001 3.200 8.846", "Si 1.602 1.601 10.159", "Mo 3.203 0.000 11.446", "Si 1.602 1.601 12.734", "Si 3.203 0.009 14.057", "Mo 4.819 -1.601 15.376", "Si 3.203 -0.054 16.568", "Si 3.203 -0.001 6.361", "Mo 4.804 -1.601 7.575", "Si 3.203 0.003 8.849", "Si 4.804 -1.601 10.159", "Mo 6.405 -3.202 11.446", "Si 4.804 -1.601 12.734", "Si 6.405 -3.178 14.047", "Mo 7.987 -4.803 15.315", "Si 6.405 -3.054 16.657", "Si 3.203 3.202 6.361", "Mo 4.804 1.601 7.570", "Si 3.203 3.199 8.849", "Si 4.804 1.601 10.159", "Mo 6.405 0.000 11.446", "Si 4.804 1.601 12.734", "Si 6.405 -0.024 14.047", "Mo 7.991 -1.601 15.376", "Si 6.405 -0.149 16.657", "C 0.001 1.601 16.909"]}}, "clean_slab_r2SCAN": {"work_function_eV": 4.6, "largest_move_from_the_crystal's_sites_ang": 0.11}, "rigid_opening_with_guests_r2SCAN": {"columns": ["opening_ang", "energy_J_per_m2", "traction_GPa"], "rows": ["0 | 0.0 | -0.22", "0.25 | 0.365 | 25.0", "0.45 | 0.938 | 31.0", "0.53 | 1.187 | 31.4", "0.65 | 1.56 | 30.7", "0.9 | 2.273 | 25.6", "1.4 | 3.215 | 12.3", "2.2 | 3.728 | 3.3", "apart | 4.007 | –"]}, "rigid_opening_clean_r2SCAN": {"columns": ["opening_ang", "energy_J_per_m2", "traction_GPa"], "rows": ["0 | 0.0 | 0.0", "0.25 | 0.401 | 27.4", "0.45 | 1.034 | 34.5", "0.58 | 1.489 | 35.4", "0.65 | 1.736 | 35.1", "0.9 | 2.577 | 31.8", "1.4 | 3.857 | 18.7", "2.2 | 4.687 | 5.09", "apart | 5.039 | –"]}, "run_times": ["r²SCAN relaxation of the crystal, in VASP (3 atoms): 440 s on 16 vCPUs (AMD EPYC).", "a search of cuts and their faces on the learned potential PET-MAD (9 atoms): 59 s on 16 vCPUs (Intel Xeon).", "r²SCAN relaxation of a slab, in VASP (9 atoms): 159 s on 16 vCPUs (Intel Xeon).", "r²SCAN trial of moments, in VASP (9 atoms): 284 s on 16 vCPUs (AMD EPYC).", "r²SCAN relaxation of a slab, from a shake, in VASP (9 atoms): 330 s on 16 vCPUs (AMD EPYC).", "a search of faces in a wider cell on the learned potential PET-MAD (36 atoms): 459 s on 16 vCPUs (AMD EPYC).", "r²SCAN relaxation of a slab, in VASP, 2 runs (36 to 37 atoms): 299 to 1,285 s each on 32 vCPUs (AMD EPYC, Intel Xeon).", "r²SCAN trial of moments, in VASP, 3 runs (36 to 37 atoms): 597 to 1,728 s each on 32 vCPUs (AMD EPYC, Intel Xeon).", "r²SCAN relaxation of a slab, from a shake, in VASP, 2 runs (36 to 37 atoms): 1,485 to 1,895 s each on 32 vCPUs (AMD EPYC).", "a search of a guest's sites on the learned potential PET-MAD (36 atoms): 77 s on 16 vCPUs (AMD EPYC).", "r²SCAN single point of the closed cell, in VASP, 3 runs (36 to 37 atoms): 225 to 675 s each on 32 vCPUs (AMD EPYC, Intel Xeon).", "r²SCAN single point of a slab, in VASP, 5 runs (36 to 37 atoms): 482 to 5,404 s each on 32 vCPUs (AMD EPYC, Intel Xeon).", "r²SCAN single point of a partly opened cut, in VASP, 14 runs (36 to 37 atoms): 523 to 1,477 s each on 32 vCPUs (AMD EPYC, Intel Xeon).", "PBEsol relaxation of the crystal, in VASP (3 atoms): 74 s on 16 vCPUs (AMD EPYC).", "PBEsol single point of the closed cell, in VASP, 2 runs (36 to 37 atoms): 348 to 609 s each on 32 vCPUs (AMD EPYC).", "PBEsol single point of a slab, in VASP, 4 runs (36 to 37 atoms): 273 to 1,070 s each on 32 vCPUs (AMD EPYC).", "PBEsol single point of a partly opened cut, in VASP, 2 runs (36 to 37 atoms): 374 to 639 s each on 32 vCPUs (AMD EPYC, Intel Xeon).", "RPBE relaxation of the crystal, in VASP (3 atoms): 117 s on 16 vCPUs (AMD EPYC).", "RPBE single point of the closed cell, in VASP, 2 runs (36 to 37 atoms): 337 to 684 s each on 32 vCPUs (AMD EPYC, Intel Xeon).", "RPBE single point of a slab, in VASP, 4 runs (36 to 37 atoms): 384 to 1,237 s each on 32 vCPUs (AMD EPYC, Intel Xeon).", "RPBE single point of a partly opened cut, in VASP, 2 runs (36 to 37 atoms): 376 to 952 s each on 32 vCPUs (AMD EPYC, Intel Xeon).", "r²SCAN+rVV10 single point of the closed cell, in VASP, 2 runs (36 to 37 atoms): 371 to 747 s each on 32 vCPUs (AMD EPYC, Intel Xeon).", "r²SCAN+rVV10 single point of a slab, in VASP, 4 runs (36 to 37 atoms): 496 to 1,516 s each on 32 vCPUs (AMD EPYC, Intel Xeon).", "r²SCAN+rVV10 single point of a partly opened cut, in VASP, 2 runs (36 to 37 atoms): 942 to 1,183 s each on 32 vCPUs (AMD EPYC).", "a search of a guest's sites under the faces on the learned potential PET-MAD (36 atoms): 37 s on 16 vCPUs (Intel Xeon).", "a search of a guest's sites in the crystal on the learned potential PET-MAD (36 atoms): 101 s on 16 vCPUs (Intel Xeon).", "r²SCAN relaxation of the crystal with its guest, in VASP, 2 runs (37 atoms): 847 to 1,422 s each on 32 vCPUs (AMD EPYC, Intel Xeon).", "r²SCAN relaxation of the crystal with its guest, from a shake, in VASP (37 atoms): 984 s on 32 vCPUs (Intel Xeon)."]}